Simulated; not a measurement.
{"formula": "Zr3SBr7", "space_group": "P3m1", "property": "magnetic ground state among collinear orders", "method": {"name": "r²SCAN+rVV10", "program": "dft", "known_error": "On insulators without a U in our tests, it told rightly whether a magnet has a net moment or is an antiferromagnet in 124 of 135, missed measured ordered moments by 0.4 μB on average, and gave an order to 9 of 22 that really have none. Its competing phases and elements may have used any of our builds. Put on one zero, their energies agreed within 0.13 meV per atom in nine of ten, but about one magnetic run in fifty ended in another state."}, "notes": ["The moments are spins alone, and a site's is that within a sphere whose radius is about 0.4 of its atom's shortest bond.", "Without a U, the gap in r²SCAN+rVV10 of a compound with moments on an open d shell can be several times too narrow."], "caution": "Some of these results are doubtful; see the notes after them.", "structure": {"cell": {"a": 7.484, "c": 6.331}, "sites": [["Zr", "3d", 0.1464, 0.8536, 0], ["S", "1a", 0, 0, 0.2589], ["Br", "1b", "1/3", "2/3", 0.7585], ["Br", "3d", 0.5005, 0.4995, 0.2323], ["Br", "3d", 0.8313, 0.1687, 0.7322]], "relaxed_in": "r²SCAN+rVV10", "starting_structure": "a guess, made by putting other elements into a structure that a learned potential had relaxed, and scaling its cell"}, "values": {"magnetic_order": "antiferromagnetic", "kind_of_order_is_decided_in_this_method": false, "net_moment_μB_per_formula_unit": 0.0, "site_moments_μB": {"Zr": [0.48, -0.48], "S": [0.06, -0.06]}, "list_of_orders": [{"order": "the ground state's order (spins opposed in 2/3 of the Zr–Zr pairs at 4.21 Å and none at 6.33 Å)", "energy_meV_per_magnetic_atom": -0.3}, {"order": "parallel spins", "energy_meV_per_magnetic_atom": 0}, {"order": "spins opposed in none of the Zr–Zr pairs at 4.21 Å and all at 6.33 Å", "energy_meV_per_magnetic_atom": 0.6}, {"order": "spins opposed in 2/3 of the Zr–Zr pairs at 4.21 Å and all at 6.33 Å", "energy_meV_per_magnetic_atom": 0.7}]}, "ground_state": {"method": "r²SCAN+rVV10", "program": "dft", "energy_above_hull_meV_per_atom": 26}, "notes_on_the_results": {"notes": ["By their coarse meshes of k-points, the list's energies can be several meV off.", "The magnetic order is undecided, since the lowest states are too close to rank with confidence. One of them has a net moment of 3.0 μB per formula unit, and the values are for another. Spins are parallel out to 3.29 Å, and opposed in 2/3 of the Zr–Zr pairs at 4.20 Å. The spins form (100) layers 2.9 to 3.6 Å apart, two up and two down.", "This is the lowest state found from 15 collinear starts. The list's distances and energies, per Zr, are from rougher runs with fewer k-points, on the structure relaxed from parallel spins. With the two compared states relaxed and with the full k-points, this state lies 0.7 meV per Zr below parallel spins. The gap depends on the order: in r²SCAN+rVV10 and on the same k-points, another state, with a net moment of 3.0 μB per formula unit, has a gap that is 0.06 eV narrower. The list leaves out the state without moments, which lies at +205."]}}